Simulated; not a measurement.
{"property": "local vibrational modes of a defect", "host": "wurtzite AlN", "formula": "AlN", "defect": "C on a site of N paired with Ti on a site of Al", "symbol": "C_N–Ti_Al", "charge": "0", "space_group_of_the_host": "P6_3mc", "series": ["Local modes of C on a site of N paired with another defect, in wurtzite AlN", "Local modes of C_N–Ti_Al in wurtzite AlN, by charge", "Local modes of C_N–Ti_Al(0) across hosts"], "method": "Every value is calculated by DFT, and not measured, in the plane-wave PAW program VASP 6.6.1, and is in the meta-GGA r²SCAN unless it's under another method's name. The cell has 72 sites, on the lattice of r²SCAN in our DFT code, with one mean-value k-point, a cutoff of 500 eV and the PAW files Al, C_GW_new, N_GW_new and Ti_sv_GW. Each run began with a rough one in PBEsol. The form and spin that it starts from were the lowest at this charge in HSE06, in a search of many sites, shapes and spins in our DFT code, on an earlier build, in which this charge is stable for some Fermi levels. That leaves out states whose carrier spreads into the host's bands. Such a search misses a lower form in about 4% of cases. r²SCAN relaxed that start, and moved the light atom (C#1) by ±0.02 Å along three axes. The other force constants began as the perfect supercell's in r²SCAN, with guessed springs for new bonds. Those that a local mode needs were then calculated, by further moves along it, until at least 95% of it lay along calculated moves. That analysis is by our own code. To compare methods, the screened hybrid HSE06 and the GGAs PBEsol and RPBE were each set to relax the defect in that cell, and to move one light atom there along its stiffest axis. All keep that one lattice. Each method's own would change its values. There is no dispersion term, spin–orbit coupling, temperature or zero-point expansion of the lattice.", "lab_check": "For modes of heavier atoms, r²SCAN passed a check against 45 measured lines in semiconductors, with none in an oxide. It found no mode for one. Its harmonic values of the rest were 2.0% off on average and 9% at worst, and its changes between defects in one host were 8% off, with the right sign in 269 of the 270 that were over 3%. HSE06 was about 2% off, and PBEsol and RPBE 3 to 4% too low. Over both H and heavier atoms, 45 isotope shifts were 4.6% off. Most of the measured lines were read in abstracts, reviews and tables, and no mode in a gap of the host's bands was among them.", "known_error": "In 95 defects in oxides, nitrides and other crystals with wide gaps, a cell of about twice this size changed local modes by 0.5% on average and 2.6% at most, but for one that relaxed otherwise. A 2×2×2 k-mesh changed those of about 120 defects by 0.2% on average and 3% at most. Harder PAW files at 950 eV changed 115 defects' modes by 0.5% on average and 7% at most. Moving every atom changed three defects' by at most 0.2%. A mode near a band's edge can count as local in one cell and not in another, and one can be missed if it's weakly localised, above all in a gap, or if it lies mostly on a displaced neighbour. Under 1,000 cm⁻¹ HSE06's values, which come from its forces, are now and then rough. ", "definitions": "A local mode here lies outside the perfect crystal's phonon bands (over 1% above their top, or in a gap and 2.5% clear of them), and has at least 30% of its kinetic energy on the light atoms and their neighbours. The defect's other atoms may have modes of their own, which are given apart, and only where they were calculated and lie over 2% above the bands. The point group is that of the atoms within about 3 Å of the defect, to 0.05 Å. Modes that it makes degenerate are given as one, at their mean, since the cell's shape and its k-points can split them, and can lower the point group too. Wavenumbers are harmonic unless they're called anharmonic, and are for each element's commonest isotope. Whether a mode shows in infrared absorption or Raman scattering isn't calculated. A light atom's force constants and own wavenumbers are with every other atom held, along its three principal axes, and aren't lines of a spectrum. Its quartiles are those of the wavenumbers among which its kinetic energy along that axis is shared once all atoms move. Inside the host's bands these are rough, since they rest mostly on the perfect crystal's force constants, and are no sharp lines. A small v is a vacancy.", "structure_in_r²SCAN": {"shape": "One C lies on a 4-fold site of N, with 1 Ti at 1.90 Å and 3 Al at 1.93 Å. One Ti lies on a 4-fold site of Al, with 1 C at 1.90 Å and 3 N at 1.95 Å. Those two atoms are 1.90 Å apart.", "point_group": "C3v", "atoms_Å": {"C#1": "0.000 0.000 0.000", "Ti#2": "0.000 0.000 -1.901", "Al#3": "1.581 0.912 0.640", "Al#4": "-1.582 0.911 0.641", "Al#5": "0.001 -1.825 0.640"}, "largest_force_left_eV/Å": 0.007}, "electrons_in_r²SCAN": {"net_spin_μB": 0, "least_gap_within_one_spin_at_the_k_point_eV": 4.04, "energies_of_other_net_spins_above_it_unrelaxed_eV": {"2 μB": 3.54}}, "top_of_the_host's_phonon_bands_in_r²SCAN": "898 cm⁻¹, from the force constants of a perfect cell of 160 sites. Those lack the long-range field of the longest longitudinal optical waves, which may lie higher, or in a gap. Without that field a gap among the optical bands can also close, and a mode in it then isn't listed.", "local_modes": "In r²SCAN none was found about C#1, whose motion is shared among the host's own modes, or only weakly localised.", "light_atoms_in_r²SCAN": [{"atom": "C#1", "neighbours_Å": {"Ti#2": 1.901, "Al#5": 1.934, "Al#4": 1.934, "Al#3": 1.934}, "principal_axes": [{"axis": "0.00 0.00 1.00", "force_constant_eV/Å²": 25.9, "own_wavenumber_cm⁻¹": 765, "quartiles_cm⁻¹": [690, 870, 870]}, {"axis": "-0.60 0.80 0.00", "force_constant_eV/Å²": 21.9, "own_wavenumber_cm⁻¹": 704, "quartiles_cm⁻¹": [690, 760, 770]}, {"axis": "0.80 0.60 0.00", "force_constant_eV/Å²": 21.8, "own_wavenumber_cm⁻¹": 703, "quartiles_cm⁻¹": [700, 750, 770]}]}], "own_wavenumber_of_C#1_along_its_stiffest_axis": {"by_method_cm⁻¹": {"r²SCAN": 765, "HSE06": 774, "PBEsol": 751, "RPBE": 752}, "methods'_range_as_%_of_their_mean": 3.1}, "bonds_by_method_Å": {"C#1–Ti#2": {"r²SCAN": 1.901, "HSE06": 1.893, "PBEsol": 1.899, "RPBE": 1.903}}, "host_crystal": {"primitive_cell_Å": ["3.1071 0.0000 0.0000", "-1.5536 2.6908 0.0000", "0.0000 0.0000 4.9789"], "supercell_matrices": {"72 sites": [[-3, -1, -1], [3, 1, -1], [0, -3, 1]]}}, "run_times": ["r²SCAN relaxation, force constants and local modes, in VASP, in the small cell (72 atoms): 689 s on 16 vCPUs (AMD EPYC).", "HSE06 relaxation and displacements, in VASP, in the small cell (72 atoms): 510 s on 16 vCPUs (Intel Xeon).", "PBEsol relaxation and displacements, in VASP, in the small cell (72 atoms): 425 s on 16 vCPUs (Intel Xeon).", "RPBE relaxation and displacements, in VASP, in the small cell (72 atoms): 122 s on 16 vCPUs (AMD EPYC).", "r²SCAN single point at another spin, in VASP, in the small cell (72 atoms): 96 s on 16 vCPUs (Intel Xeon)."]}